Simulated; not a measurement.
{"material": "amorphous Si₇₄Al₂₁Ti₅ oxynitride with 17% N", "family": "silicate, aluminate and oxynitride glasses", "design": {"Al": 21, "Mg": 0, "Sr": 0, "La": 0, "Y": 0, "Sc": 0, "Ta": 0, "Ti": 5, "nitrogen": 17}, "nominal_atomic_percent": {"Si": 26.94, "Al": 7.65, "Ti": 1.82, "O": 52.78, "N": 10.81}, "method": "One small cell of this glass, which a learned potential quenched from the melt. r²SCAN in the DFT code relaxed the atoms without spin, in a cell whose volume the potential had set, and HSE06 was run on the result. A gap lies between a cell's highest filled and lowest empty levels at Γ, so tail and defect states count. The formation energy is from the elements' crystals and O₂ and N₂ molecules, with no correction. The quench is many orders of magnitude faster than any real melt's, and the glass has no hydrogen or pores, so a deposited film may be denser or lighter. This composition may crystallise, unmix or lose nitrogen when it is really melted.", "check_against_measurements": "None of these values has been checked against measurements.", "atoms_in_the_cell": {"Al": 7, "N": 9, "O": 43, "Si": 22, "Ti": 1}, "shows_crystalline_order": false, "formation_energy_ev_per_atom": -2.546, "r2scan_gap_ev": 3.449, "hse06_gap_ev": 4.612, "relaxation": {"converged": true, "steps": 6, "energy_change_ev": -0.121, "largest_force_left_ev_per_angstrom": 0.058}, "structure_from_the_learned_potential": {"cubic_cell_side_angstrom": 10.357, "positions_angstrom": {"Al": [[0.549, 0.566, 1.865], [6.439, 3.838, 9.947], [10.034, 8.464, 10.331], [1.264, 6.42, 4.493], [0.529, 8.024, 2.468], [0.946, 3.076, 1.356], [1.478, 0.719, 9.265]], "N": [[2.797, 0.212, 5.281], [3.552, 4.301, 9.182], [3.794, 4.852, 6.704], [8.273, 8.09, 0.375], [5.389, 4.955, 4.075], [7.79, 5.179, 10.005], [7.7, 5.042, 2.357], [2.113, 6.745, 8.684], [0.483, 6.026, 6.093]], "O": [[4.802, 0.001, 0.852], [3.714, 2.889, 4.723], [3.076, 5.938, 0.843], [1.306, 4.222, 7.739], [0.981, 7.456, 0.837], [7.893, 2.844, 0.718], [0.194, 0.757, 5.112], [8.787, 7.759, 6.641], [5.865, 8.183, 1.508], [7.512, 1.572, 7.015], [8.082, 5.825, 4.723], [10.13, 4.307, 1.098], [1.993, 0.084, 2.634], [3.827, 2.225, 7.196], [7.351, 0.156, 1.686], [10.137, 6.583, 3.262], [5.365, 0.889, 5.742], [0.66, 3.442, 5.144], [5.775, 2.002, 0.12], [0.188, 2.113, 2.831], [2.627, 3.469, 1.362], [6.292, 2.619, 2.651], [7.934, 7.909, 2.986], [5.244, 4.395, 1.098], [10.035, 9.413, 1.828], [5.891, 3.546, 8.355], [6.732, 9.31, 6.728], [2.65, 5.424, 4.249], [3.184, 1.037, 9.535], [8.62, 2.465, 4.746], [5.568, 0.387, 8.492], [6.81, 3.969, 6.017], [4.034, 9.051, 3.076], [3.362, 8.352, 0.428], [0.781, 1.567, 0.413], [6.255, 6.752, 6.095], [9.216, 3.721, 6.979], [1.27, 1.019, 7.54], [6.966, 7.264, 8.479], [0.614, 9.589, 9.479], [0.936, 8.924, 6.483], [1.68, 8.168, 3.857], [9.647, 7.076, 9.026]], "Si": [[8.017, 2.908, 6.219], [3.88, 1.565, 5.688], [4.723, 0.824, 9.817], [8.442, 6.365, 3.261], [0.29, 4.362, 6.485], [4.439, 8.93, 1.488], [4.389, 3.637, 7.815], [10.204, 2.199, 4.464], [7.201, 7.787, 6.954], [8.065, 6.823, 9.595], [2.679, 9.602, 3.805], [8.549, 4.42, 0.97], [7.392, 8.751, 1.64], [2.576, 5.238, 8.041], [6.599, 5.399, 5.265], [6.294, 0.47, 7.02], [3.814, 4.547, 4.949], [6.835, 1.699, 1.409], [1.279, 0.143, 6.207], [2.385, 7.12, 10.32], [3.574, 4.451, 0.53], [6.105, 4.282, 2.643]], "Ti": [[0.149, 7.463, 7.287]]}}, "structure_relaxed_by_dft": {"cubic_cell_side_angstrom": 10.357, "positions_angstrom": {"Al": [[0.567, 0.572, 1.871], [6.476, 3.825, 9.914], [10.035, 8.472, 10.301], [1.268, 6.43, 4.514], [0.535, 8.037, 2.449], [0.96, 3.092, 1.37], [1.483, 0.732, 9.258]], "N": [[2.798, 0.193, 5.289], [3.531, 4.279, 9.189], [3.767, 4.83, 6.701], [8.277, 8.09, 0.368], [5.38, 4.95, 4.083], [7.814, 5.172, 9.99], [7.703, 5.051, 2.357], [2.083, 6.745, 8.686], [0.494, 6.017, 6.103]], "O": [[4.809, 10.352, 0.839], [3.713, 2.872, 4.724], [3.069, 5.94, 0.851], [1.303, 4.21, 7.767], [0.966, 7.452, 0.825], [7.862, 2.863, 0.704], [0.202, 0.744, 5.114], [8.782, 7.751, 6.649], [5.863, 8.177, 1.497], [7.518, 1.567, 7.004], [8.068, 5.848, 4.726], [10.129, 4.32, 1.122], [2.013, 0.081, 2.63], [3.832, 2.205, 7.192], [7.339, 0.165, 1.677], [10.123, 6.595, 3.249], [5.372, 0.887, 5.725], [0.682, 3.424, 5.182], [5.767, 2.004, 0.111], [0.21, 2.119, 2.85], [2.647, 3.463, 1.386], [6.286, 2.623, 2.66], [7.911, 7.925, 2.989], [5.247, 4.404, 1.089], [10.05, 9.43, 1.823], [5.881, 3.535, 8.341], [6.736, 9.306, 6.724], [2.634, 5.4, 4.235], [3.188, 1.06, 9.542], [8.643, 2.477, 4.756], [5.564, 0.391, 8.48], [6.831, 3.978, 6.004], [4.052, 9.05, 3.078], [3.343, 8.357, 0.441], [0.776, 1.584, 0.423], [6.235, 6.742, 6.116], [9.215, 3.722, 6.989], [1.271, 1.023, 7.53], [6.968, 7.27, 8.483], [0.639, 9.592, 9.473], [0.937, 8.915, 6.485], [1.691, 8.165, 3.843], [9.642, 7.094, 9.002]], "Si": [[8.023, 2.908, 6.222], [3.885, 1.549, 5.693], [4.72, 0.821, 9.804], [8.427, 6.389, 3.267], [0.298, 4.348, 6.513], [4.435, 8.928, 1.483], [4.366, 3.621, 7.818], [10.223, 2.195, 4.485], [7.197, 7.78, 6.96], [8.074, 6.823, 9.577], [2.705, 9.61, 3.802], [8.549, 4.422, 0.967], [7.384, 8.745, 1.625], [2.569, 5.25, 8.063], [6.593, 5.408, 5.271], [6.292, 0.467, 7.008], [3.79, 4.526, 4.957], [6.807, 1.701, 1.409], [1.276, 0.13, 6.216], [2.376, 7.117, 10.313], [3.575, 4.453, 0.529], [6.104, 4.295, 2.644]], "Ti": [[0.145, 7.464, 7.289]]}}, "run_times": ["a learned potential's quench at 7 K/ps in LAMMPS, 4 melts to a run, 4 runs (398 to 401 atoms): 4,275 to 4,811 s each on 4 vCPUs (AMD EPYC).", "a learned potential's quench of 6 small cells in LAMMPS (77 atoms): 258 s on 4 vCPUs (AMD EPYC).", "r²SCAN relaxation, 6 runs (77 to 82 atoms): 24 to 71 s each on 16 vCPUs (AMD EPYC, Intel Xeon).", "r²SCAN single point, 6 runs (77 to 82 atoms): 5 to 9 s each on 16 vCPUs (AMD EPYC, Intel Xeon).", "HSE06 single point, 6 runs (77 to 82 atoms): 17 to 28 s each on 16 vCPUs (AMD EPYC, Intel Xeon)."]}